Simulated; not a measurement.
{"formula": "Ca3MgNb2O9", "space_group": "P2_1/c", "property": "band gap", "method": {"name": "HSE06, without phonons or spin–orbit coupling, but for the values that name the coupling", "program": "dft"}, "notes": ["HSE06's band edges were sought on its k-mesh, at points where the ground state's bands lie at or near their edges, and where its own levels pointed to a narrower gap. So a place that symmetry doesn't fix is usually taken from those bands, and is only rough.", "Coordinates of k are in the reciprocal axes of the conventional cell."], "values": {"band_gap_eV": 5.0, "gap_type": "indirect, but nearly direct", "valence_top_at": "near k = (0.07, 0.36, −0.36)", "conduction_bottom_at": "Γ", "least_direct_gap_eV": 5.02, "least_direct_gap_at": "Γ", "band_gap_with_spin_orbit_eV": 4.99}, "structure": {"cell": {"a": 9.597, "b": 5.446, "c": 16.579, "beta": 124.36}, "sites": [["Ca", "4e", 0.0501, 0.0143, 0.3994], ["Ca", "4e", 0.2845, 0.5068, 0.7699], ["Ca", "4e", 0.3809, 0.0163, 0.069], ["Mg", "2a", 0, 0, 0], ["Mg", "2d", 0.5, 0, 0.5], ["Nb", "4e", 0.1759, 0.504, 0.3401], ["Nb", "4e", 0.3265, 0.5096, 0.1592], ["O", "4e", 0.0451, 0.7035, 0.7496], ["O", "4e", 0.1063, 0.5948, 0.4242], ["O", "4e", 0.1586, 0.1932, 0.5537], ["O", "4e", 0.1869, 0.7037, 0.6185], ["O", "4e", 0.2298, 0.0884, 0.7393], ["O", "4e", 0.2808, 0.2073, 0.4126], ["O", "4e", 0.3778, 0.6962, 0.4104], ["O", "4e", 0.4344, 0.5973, 0.0952], ["O", "4e", 0.4849, 0.2082, 0.2197]], "relaxed_in": "r²SCAN", "starting_structure": "a guess, made by putting other elements into another crystal's structure, and relaxing or resizing it with learned potentials"}, "ground_state": {"method": "r²SCAN", "program": "dft", "energy_above_hull_meV_per_atom": 0, "band_gap_eV": 3.95, "magnetic_order": "none"}, "notes_on_the_results": {"notes": ["The gap with spin–orbit coupling is HSE06's, less the 0.01 eV that the coupling takes from the gap in r²SCAN on this structure."], "on_the_method": {"known_error": "In our tests on 35 oxides of early transition metals to which it gave over 4 eV, HSE06's gap was always wider than the measured one, mostly an edge of absorption, by 1.0 eV on average."}}, "run_times": {"this_property": ["HSE06 single point with band energies (60 atoms, 8 k-points, bands at 6 k-points): 56 s on 32 vCPUs (AMD EPYC).", "r²SCAN+SOC single point with band energies (60 atoms, 16 k-points, with a search for the band edges over many further k-points): 67 s on 16 vCPUs (AMD EPYC).", "Together these used 48 vCPU-minutes.", "Of these, the runs added for a study of the band edges with spin–orbit coupling (methods run: r²SCAN+SOC) used 18 vCPU-minutes.", "A calculation may also rest on runs that weren't added for it."]}}